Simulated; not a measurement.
{"formula": "CmWN3", "space_group": "Ama2", "property": "Bader charges", "method": {"name": "r²SCAN, with Bader's analysis of the density", "program": "our DFT code", "known_error": "In our tests on over 100 crystals, our DFT code's and VASP's mean charges of an element differed by 0.01 e in the median, and by about 0.3 e at most, in perchlorates, where our DFT code's match a calculation with all the electrons."}, "notes": ["Sites are numbered by element in the order of the structure's list, and are given only where an element's atoms differ by 0.05 e or more.", "A Bader charge is not an oxidation state: in a salt it's usually smaller, and in an alloy it also counts how the atoms share the space.", "Our own script averages the atoms' charges, and gives any maximum of the density on a bond between two like atoms of a non-metal or metalloid to those atoms.", "The values leave out spin–orbit coupling.", "The remaining notes are on the crystal's structure and ground state.", "Nearly all the compounds of Cm from which the hull is built are copies of like elements' compounds, so a missing competing phase is likelier than usual.", "The gap in r²SCAN is typically 20 to 30% too narrow, by our tests.", "With spin–orbit coupling a gap in r²SCAN is usually too narrow, so it needn't be nearer the real one than the gap without.", "r²SCAN can choose the wrong magnetic order, or give one to a crystal that really has none."], "caution": "The crystal's structure or ground state is in some doubt; see the notes after the results.", "structure": {"cell": {"a": 3.812, "b": 14.601, "c": 5.585}, "sites": [["Cm", "4b", 0.25, 0.1717, 0], ["W", "4b", 0.25, 0.4128, 0.0426], ["N", "4b", 0.25, 0.0548, 0.6197], ["N", "4b", 0.25, 0.3068, 0.2268], ["N", "4b", 0.25, 0.3786, 0.7332]], "relaxed_in": "r²SCAN", "starting_structure": "a guess, made by putting other elements into another crystal's structure, with its cell estimated from like compounds, by learned potentials and a fit to DFT's volumes"}, "values": {"mean_charges_e": {"Cm": 2.03, "W": 2.52, "N": -1.52}, "charges_of_unlike_sites_e": {"N1": -1.55, "N2": -1.54, "N3": -1.46}, "mean_basin_volumes_Å3": {"Cm": 18.8, "W": 11.3, "N": 15.9}}, "ground_state": {"method": "r²SCAN", "program": "our DFT code", "energy_above_hull_meV_per_atom": 19, "magnetic_order": "antiferromagnetic"}, "notes_on_the_results": {"notes": ["The remaining notes are on the crystal's structure and ground state.", "The crystal lies 19 meV per atom above another structure of this formula, one built by analogy with a form of YWN₃, in space group C2/c."]}, "run_times": {"this_property": ["Our DFT code, r²SCAN single point with Bader charges (20 atoms, 120 k-points, spin-polarised): 41 s on 16 vCPUs (Intel Xeon)."]}}